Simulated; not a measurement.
{"formula": "Rb2LiRhF6", "space_group": "R-3m", "property": "effective masses", "method": {"name": "r²SCAN without spin–orbit coupling or phonons, as the bare bands' conductivity masses, averaged over each edge's carriers at 300 K", "program": "The DFT code and BoltzTraP2 26.3.1"}, "notes": ["A carrier's mass is the harmonic mean over directions.", "The distance to the next band is the least at one k-point, among the states within 0.1 eV of the edge.", "A density-of-states mass gives the effective density of states at 300 K, and can lie under the conductivity mass where a band isn't parabolic.", "Values are capped at 50 mₑ. A heavier mass is only rough, and the interpolation's noise can make it far too light.", "Coordinates of k are in the reciprocal axes of the conventional cell.", "The remaining notes are on the crystal's structure and ground state.", "In our tests on compounds of Rh, Ir, Pd, Pt or Au with oxygen or a halogen, the gap in r²SCAN was typically 30 to 50% narrower than HSE06's, which may itself be too wide."], "caution": "Some of these results are doubtful; see the notes after them.", "values": {"electron_mass_mₑ": 12, "electron_masses_by_direction_mₑ": {"in the ab plane": 8.2, "along c": "over 50"}, "electron_density_of_states_mass_mₑ": 17, "effective_density_of_conduction_states_at_300_K_per_cm3": 1.7e+21, "conduction_bottom_at": "zone-boundary point k = (0.5, 0, 0.5)", "distance_to_the_next_conduction_band_eV": 0.03, "hole_mass_mₑ": 43, "hole_masses_by_direction_mₑ": {"in the ab plane": 32, "along c": "over 50"}, "hole_density_of_states_mass_mₑ": 35, "effective_density_of_valence_states_at_300_K_per_cm3": 5.1e+21, "valence_top_at": "zone-boundary point k = (0, 0.5, 1)", "distance_to_the_next_valence_band_eV": 0.0}, "structure": {"cell": {"a": 5.874, "c": 28.83}, "sites": [["Rb", "6c", 0, 0, 0.1273], ["Rb", "6c", 0, 0, 0.2856], ["Li", "6c", 0, 0, 0.4053], ["Rh", "3a", 0, 0, 0], ["Rh", "3b", 0, 0, 0.5], ["F", "18h", 0.1517, 0.8483, 0.457], ["F", "18h", 0.1618, 0.8382, 0.039]], "relaxed_in": "r²SCAN", "starting_structure": "a guess, made by putting other elements into another crystal's structure, and relaxing or resizing it with learned potentials"}, "ground_state": {"method": "r²SCAN", "program": "dft", "energy_above_hull_meV_per_atom": 0, "magnetic_order": "none"}, "notes_on_the_results": {"notes": ["The conduction band comes within 0.02 eV of its bottom at the zone-boundary point k = (0, 0.5, 1) too.", "Electrons, whose edge lies at the zone-boundary point k = (0.5, 0, 0.5): 8.22 mₑ in the ab plane and 4300 along c, with a harmonic mean of 12.3. Their band comes within 0.02 eV of that edge at the zone-boundary point k = (0, 0.5, 1), where the gap counts as direct. Their density-of-states mass, with all bands and valleys, is 16.6 mₑ. At the edge's own wavevector, the next band lies 0.17 eV higher. Among the states within 0.1 eV of the edge, that vertical distance falls to about 0.03 eV.", "Holes, whose edge lies at the zone-boundary point k = (0, 0.5, 1): 32.5 mₑ in the ab plane and 110 along c, with a harmonic mean of 42.6. Their density-of-states mass, with all bands and valleys, is 34.6 mₑ. At the edge's own wavevector, the next band lies 0.01 eV lower. Among the states within 0.1 eV of the edge, that vertical distance falls to zero.", "The gap of these bands, 2.60 eV, is well under HSE06's with spin–orbit coupling, 4.38, but HSE06 can overstate the gaps of such compounds, so either may be the nearer."], "on_the_method": {"known_error": "We have no test on bands as narrow as its electrons' and holes', whose masses depend strongly on the functional, and whose real carriers often hop as small polarons."}}, "run_times": {"this_property": ["r²SCAN single point with band energies, 2 runs (20 atoms, 32 k-points): 11 s (bands at 1 k-point) and 21 s (bands at 28 k-points) on 4 vCPUs (Intel Xeon).", "r²SCAN single point with band energies, 3 runs (20 atoms, 32 k-points): from 6 s (bands at 87 k-points) to 41 s (bands at 320 k-points) on 16 vCPUs, summing to 76 s.", "BoltzTraP2, band interpolation and Boltzmann transport (20 atoms, 10 bands, 87 irreducible k-points): 5 s on 4 vCPUs (AMD EPYC).", "Together these used 23 vCPU-minutes."]}}